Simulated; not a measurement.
{"material": "Fddd Sc₂Te₃(001) on Pbam PbZrO₃(100)", "family": "junctions of semiconductors and insulators", "design": {"substrate": "PbZrO3", "film": "Sc2Te3", "fit": 1}, "method": "One abrupt interface between two stoichiometric slabs in vacuum, at 0 K, with the film strained to the substrate. Indices are on the axes of each space group's standard setting. Each crystal was relaxed beforehand in r²SCAN+rVV10 in VASP. The learned potential PET-MAD ranked its faces and endings, and with D3 chose the arrangement, and but for magnetic metals and some other magnets set the film's thinning and inner displacements and each slab's far face, which DFT holds as they are. r²SCAN+rVV10 in our DFT code (PAW, 480 eV, dipole correction) relaxed up to 6 Å on each side of the interface, and the same atoms of each slab alone, for up to three pairs of endings. The values are those of the pair with the highest work of separation less the cost of its two cuts, which is the potential's less what the bare slabs gain in DFT. Band edges are those of the unstrained bulk crystals in HSE06, plus any spin–orbit shift from r²SCAN in VASP, lined up by the atoms' potentials in each slab's middle, and followed to the interface along any field there.", "check_against_measurements": {"summary": "The valence offsets were compared with published measurements on 103 pairs, whatever face was measured, and the conduction offsets on 40, many of them derived from measured gaps. They were 0.91 and 0.93 eV off (root mean square). Half of the valence offsets were within 0.38 eV, but 19 missed by over 1 eV, and the worst by 3.9 eV. Sorted afterwards, those with a face that is said to be made neutral by a partly filled plane, or with a warning of a field, did no better than predicting no change, and those with a gap of over 6 eV were about 1.2 eV off. The work and the dipole are unchecked. About a fifth of the library was added after this comparison: most of its magnets, ordered alloys and semimetals, every crystal of over 24 atoms, and those with Pr, Nd or a noble gas.", "properties": {"valence offset": {"bar": "missed, with a mean error in a change of 0.92 eV, against a bar of 0.35 and 1.76 for predicting no change", "least_change_taken_as_resolved": "0.95 eV"}, "conduction offset": {"bar": "missed, with a mean error in a change of 0.70 eV, against a bar of 0.35 and 1.42 for predicting no change", "least_change_taken_as_resolved": "0.95 eV"}}}, "warnings": ["Only those faces of PbZrO₃ that have small cells were tried, so it may have one of lower energy.", "Nothing tests how far the two crystals would react in time, or whether this interface could be grown. Other faces, endings or oxygen contents can give very different values."], "caution": "Some of these results are doubtful; see the notes after them.", "substrate": {"formula": "PbZrO3", "space_group": "Pbam", "lattice_lengths_A": [5.88, 11.804, 8.193], "face": "(100)", "cells_in_the_ending": 1, "outer_planes_before_relaxing": "O₂, Pb₂Zr₂ at 0.4 Å, O₆ at 1.7 Å, O₂ at 1.9 Å (the cut goes through a plane of Pb₃Zr₄O₃, and leaves it partly filled, with Pb₂Zr₂O)", "on_the_relaxed_bare_face": "each element's outermost atom lies at a depth of 0.0 Å for O, 0.6 Å for Zr and 0.9 Å for Pb", "hse06_gap_eV": 3.53, "r2scan_rvv10_gap_without_spin_orbit_coupling_eV": 3.12, "spin_orbit_coupling_included": true, "bare_ionisation_energy_eV": 5.58, "bare_electron_affinity_eV": 2.05}, "film": {"formula": "Sc2Te3", "space_group": "Fddd", "lattice_lengths_A": [8.261, 11.688, 24.725], "face": "(001)", "cells_in_the_ending": 1, "outer_planes_before_relaxing": "ScTe₂, Sc₂Te₂ at 2.1 Å", "on_the_relaxed_bare_face": "each element's outermost atom lies at a depth of 0.0 Å for Te and 0.5 Å for Sc", "note": "The lattice lengths are the unstrained crystal's, and the bare levels the strained film's.", "hse06_gap_eV": 0.33, "r2scan_rvv10_gap_without_spin_orbit_coupling_eV": 0.25, "spin_orbit_coupling_included": true, "bare_ionisation_energy_eV": 4.73, "bare_electron_affinity_eV": 4.4}, "fit": "2 cells of Sc₂Te₃(001) on 1 of PbZrO₃(100), with [100] along [001], in 96.7 Å² and 220 atoms; the film is strained by +1.0% and −0.8% in the plane and +0.3% along its normal", "values": {"valence_offset_eV": 1.38, "conduction_offset_eV": -1.83, "work_of_separation_J_per_m2": 0.54, "shortest_distance_across_A": 1.95, "interface_dipole_eV": 0.53, "alignment": "straddling (type I), with the lower conduction edge in Sc₂Te₃ and the higher valence edge in Sc₂Te₃"}, "standard_errors": {"valence_offset_eV": 0.03, "conduction_offset_eV": 0.03, "interface_dipole_eV": 0.01}, "definitions": {"valence_offset_eV": "The film's valence edge less the substrate's.", "conduction_offset_eV": "The film's conduction edge less the substrate's.", "work_of_separation_J_per_m2": "The energy to part the interface into two relaxed slabs, with the film still strained.", "shortest_distance_across_A": "The shortest distance between an atom of the substrate and one of the film.", "interface_dipole_eV": "How far joining raises the film's levels against the substrate's, from where a common vacuum level puts them.", "standard_errors": "Rough allowances for tied endings, a field in a slab, charge in r²SCAN's bands or a semimetal's gap on the k-mesh. They aren't statistical, and leave out the method's own error."}, "search": ["the learned potential PET-MAD, with D3's dispersion, relaxed 32 placings of 2 pairs of endings, and has a work of separation of 0.58 J/m² for this one", "PbZrO₃ ends, before relaxing and in one cell of its face, in O₂, Pb₂Zr₂ at 0.4 Å, O₆ at 1.7 Å, O₂ at 1.9 Å (the cut goes through a plane of Pb₃Zr₄O₃, and leaves it partly filled, with Pb₂Zr₂O)", "Sc₂Te₃ ends, before relaxing and in one cell of its face, in ScTe₂, Sc₂Te₂ at 2.1 Å"], "other_endings": ["in the same DFT with PbZrO₃ ending in PbO₂, PbZr₂ at 0.4 Å, O₆ at 1.7 Å, O₂ at 1.9 Å (the cut goes through a plane of Pb₂Zr₄O₂, and leaves it partly filled, with PbZr₂O₂), which ranks 0.00 J/m² behind: valence offset +1.31 eV, conduction offset −1.89 eV, dipole +0.55 eV and work of separation 0.53 J/m², with a bare ionisation energy of 5.50 eV for PbZrO₃ and Sc–O nearest across (its joined cell's furthest atom, of O, moved 1.08 Å)", "another pair of endings ties with the first, in this ranking or in the potential's alone, so its values could have come first"], "bonding": "shortest distance across 1.95 Å (Sc–O, the film's atom first); contacts within 1.17 times their covalent radii and 0.7 Å of both atoms' shortest: Sc–O 1.0 per nm² at 1.95 Å, Te–Zr 2.1 per nm² at 3.27–3.28 Å", "structure": {"cell_A": [[8.193, 0.0, 0.0], [0.0, 11.804, 0.0], [0.0, 0.0, 60.48]], "symbols": "O O Zr Zr Pb Pb O O O O O O O O O Pb Pb O Zr Zr Zr Zr O Pb Pb O O O O O O O O O O Pb Pb O Zr Zr Zr Zr O Pb Pb O O O O O O O O O O Pb Pb O Zr Zr Zr Zr O Pb Pb O O O O O O O O O O Pb Pb O Zr Zr Zr Zr O Pb Pb O O O O O O O O O O Pb Pb O Zr Zr Zr Zr O Pb Pb O O O O O O O O O O Pb Pb O Zr Zr Zr Zr O Pb Pb O O O O O O O O O Pb Pb Zr Zr O O Te Te Sc Sc Te Te Sc Sc Te Te Te Te Sc Sc Te Te Sc Sc Te Te Te Te Sc Sc Te Te Sc Sc Te Te Te Te Sc Sc Te Te Sc Sc Te Te Te Te Sc Sc Te Te Sc Sc Te Te Te Te Sc Sc Te Te Sc Sc Te Te Te Te Sc Sc Te Te Sc Sc Te Te Te Te Sc Sc Te Te Sc Sc Te Te", "substrate_atoms": 140, "positions_from_the_learned_potential_A": [[0.01, 1.43, 7.14], [4.1, 1.38, 7.2], [2.07, 1.3, 7.76], [6.13, 1.26, 7.74], [8.16, 4.05, 7.9], [4.18, 4.57, 7.96], [1.9, 2.95, 8.77], [6.3, 2.93, 8.72], [5.84, 5.67, 8.92], [2.52, 5.72, 8.94], [6.1, 11.78, 9.12], [2.06, 11.71, 9.03], [6.6, 8.8, 9.22], [1.73, 8.58, 9.45], [0.02, 4.57, 10.12], [3.66, 7.38, 10.09], [8.13, 7.49, 8.6], [4.12, 3.99, 10.34], [6.16, 10.19, 10.5], [1.99, 10.26, 10.53], [6.13, 4.52, 10.59], [2.07, 4.44, 10.56], [4.07, 9.98, 10.68], [8.17, 1.46, 10.84], [4.15, 1.39, 10.88], [8.19, 10.74, 10.95], [6.38, 2.8, 11.79], [1.81, 2.85, 11.84], [2.43, 0.03, 11.99], [5.75, 0.02, 12.01], [2.3, 5.98, 11.88], [5.98, 5.85, 12.05], [1.86, 9.05, 12.29], [6.35, 9.03, 12.25], [0.0, 1.11, 13.18], [4.1, 10.35, 13.19], [0.0, 10.28, 13.23], [4.1, 1.86, 13.32], [2.05, 7.37, 13.42], [6.14, 7.37, 13.42], [2.05, 1.47, 13.52], [6.14, 1.47, 13.52], [4.1, 7.76, 13.62], [0.0, 4.38, 13.71], [4.1, 4.45, 13.75], [0.0, 7.01, 13.77], [1.79, 3.09, 14.76], [6.41, 3.09, 14.76], [5.75, 5.9, 14.94], [2.44, 5.9, 14.94], [5.96, 0.0, 14.94], [2.23, 0.0, 14.94], [6.41, 8.72, 15.12], [1.79, 8.72, 15.12], [0.0, 4.79, 16.12], [4.1, 7.35, 16.13], [0.0, 7.42, 16.17], [4.1, 4.04, 16.26], [6.14, 10.34, 16.36], [2.05, 10.34, 16.36], [6.14, 4.43, 16.46], [2.05, 4.43, 16.46], [4.1, 9.95, 16.56], [0.0, 1.52, 16.65], [4.1, 1.45, 16.69], [0.0, 10.69, 16.71], [6.41, 2.82, 17.7], [1.79, 2.82, 17.7], [2.44, 0.0, 17.88], [5.75, 0.0, 17.88], [2.23, 5.9, 17.88], [5.96, 5.9, 17.88], [1.79, 8.99, 18.06], [6.41, 8.99, 18.06], [0.0, 1.11, 19.06], [4.1, 10.35, 19.07], [0.0, 10.28, 19.11], [4.1, 1.86, 19.2], [2.05, 7.37, 19.3], [6.14, 7.37, 19.3], [2.05, 1.47, 19.4], [6.14, 1.47, 19.4], [4.1, 7.76, 19.5], [0.0, 4.38, 19.59], [4.1, 4.45, 19.63], [0.0, 7.01, 19.65], [1.79, 3.09, 20.64], [6.41, 3.09, 20.64], [5.75, 5.9, 20.82], [2.44, 5.9, 20.82], [5.96, 0.0, 20.82], [2.23, 0.0, 20.82], [6.41, 8.72, 21.0], [1.79, 8.72, 21.0], [0.0, 4.79, 22.0], [4.1, 7.35, 22.01], [0.0, 7.42, 22.05], [4.1, 4.04, 22.14], [6.14, 10.34, 22.24], [2.05, 10.34, 22.24], [6.14, 4.43, 22.34], [2.05, 4.43, 22.34], [4.1, 9.95, 22.44], [8.11, 1.54, 22.6], [4.05, 1.46, 22.62], [0.0, 10.6, 22.59], [6.43, 2.86, 23.64], [1.76, 2.78, 23.52], [2.45, 0.01, 23.75], [5.72, 0.01, 23.75], [2.21, 5.87, 23.79], [6.14, 5.94, 23.75], [1.95, 9.03, 23.96], [6.32, 9.03, 23.99], [8.13, 1.14, 24.96], [4.1, 10.33, 24.87], [8.19, 10.14, 24.95], [4.04, 1.95, 25.04], [2.1, 7.33, 25.15], [6.18, 7.32, 25.2], [1.95, 1.5, 25.26], [6.06, 1.5, 25.38], [4.16, 7.47, 25.41], [7.83, 4.29, 25.68], [3.62, 4.24, 26.05], [0.08, 7.7, 25.48], [1.83, 3.09, 26.46], [6.33, 2.98, 26.61], [6.61, 6.02, 26.74], [2.08, 6.11, 26.81], [5.85, 11.72, 26.76], [2.27, 0.0, 26.67], [6.02, 8.78, 27.07], [2.28, 8.85, 26.98], [4.02, 7.41, 27.81], [0.12, 7.16, 27.8], [6.16, 10.4, 28.1], [1.98, 10.49, 27.99], [3.98, 9.87, 29.0], [8.19, 10.33, 28.29], [0.47, 9.29, 53.34], [0.46, 3.77, 53.34], [0.46, 6.53, 52.78], [6.61, 3.58, 51.29], [6.47, 6.51, 51.08], [2.65, 6.54, 51.08], [2.51, 3.57, 51.28], [0.46, 6.52, 49.1], [0.47, 3.61, 49.16], [0.46, 9.44, 49.16], [2.51, 6.51, 47.08], [6.6, 6.54, 47.08], [2.51, 3.57, 47.05], [0.46, 6.52, 45.03], [0.5, 9.48, 45.02], [0.43, 3.57, 45.02], [4.56, 6.52, 45.01], [2.51, 3.57, 42.99], [6.61, 6.54, 42.96], [2.51, 6.51, 42.96], [0.46, 3.56, 40.89], [0.46, 9.49, 40.89], [0.46, 0.62, 40.85], [6.61, 9.47, 38.83], [2.48, 6.52, 38.82], [6.64, 6.53, 38.82], [2.51, 9.47, 38.81], [4.56, 6.52, 36.79], [0.46, 9.49, 36.76], [0.46, 3.56, 36.76], [6.64, 6.49, 34.74], [2.5, 6.56, 34.72], [2.51, 9.49, 34.69], [4.57, 6.54, 32.69], [0.52, 3.57, 32.66], [0.62, 9.47, 32.49], [0.44, 6.58, 32.63], [6.57, 3.57, 30.92], [2.52, 6.69, 30.66], [6.55, 6.37, 30.58], [4.56, 3.38, 53.34], [4.55, 9.67, 53.34], [4.56, 0.63, 52.78], [2.51, 9.48, 51.29], [2.38, 0.61, 51.08], [6.74, 0.63, 51.08], [6.61, 9.48, 51.28], [4.56, 0.62, 49.1], [4.56, 9.51, 49.16], [4.55, 3.54, 49.16], [6.61, 0.61, 47.08], [2.51, 0.63, 47.08], [6.61, 9.47, 47.05], [4.56, 0.62, 45.03], [4.59, 3.57, 45.02], [4.53, 9.47, 45.02], [0.46, 0.62, 45.01], [6.61, 9.47, 42.99], [2.51, 0.64, 42.96], [6.61, 0.6, 42.96], [4.55, 9.46, 40.89], [4.56, 3.59, 40.89], [4.56, 6.53, 40.85], [2.51, 3.57, 38.83], [6.58, 0.62, 38.82], [2.54, 0.63, 38.82], [6.6, 3.57, 38.81], [0.46, 0.62, 36.79], [4.56, 3.59, 36.76], [4.56, 9.46, 36.76], [2.5, 0.6, 34.68], [6.6, 0.66, 34.7], [6.61, 3.57, 34.73], [0.43, 0.55, 32.6], [4.91, 9.51, 32.93], [4.45, 3.56, 32.71], [4.56, 0.63, 32.63], [3.19, 9.54, 30.8], [6.54, 0.75, 30.49], [2.46, 0.56, 30.55]], "relaxed_positions_A": [[0.01, 1.43, 7.14], [4.1, 1.38, 7.2], [2.07, 1.3, 7.76], [6.13, 1.26, 7.74], [8.16, 4.05, 7.9], [4.18, 4.57, 7.96], [1.9, 2.95, 8.77], [6.3, 2.93, 8.72], [5.84, 5.67, 8.92], [2.52, 5.72, 8.94], [6.1, 11.78, 9.12], [2.06, 11.71, 9.03], [6.6, 8.8, 9.22], [1.73, 8.58, 9.45], [0.02, 4.57, 10.12], [3.66, 7.38, 10.09], [8.13, 7.49, 8.6], [4.12, 3.99, 10.34], [6.16, 10.19, 10.5], [1.99, 10.26, 10.53], [6.13, 4.52, 10.59], [2.07, 4.44, 10.56], [4.07, 9.98, 10.68], [8.17, 1.46, 10.84], [4.15, 1.39, 10.88], [8.19, 10.74, 10.95], [6.38, 2.8, 11.79], [1.81, 2.85, 11.84], [2.43, 0.03, 11.99], [5.75, 0.02, 12.01], [2.3, 5.98, 11.88], [5.98, 5.85, 12.05], [1.86, 9.05, 12.29], [6.35, 9.03, 12.25], [0.0, 1.11, 13.18], [4.1, 10.35, 13.19], [0.0, 10.28, 13.23], [4.1, 1.86, 13.32], [2.05, 7.37, 13.42], [6.14, 7.37, 13.42], [2.05, 1.47, 13.52], [6.14, 1.47, 13.52], [4.1, 7.76, 13.62], [0.0, 4.38, 13.71], [4.1, 4.45, 13.75], [0.0, 7.01, 13.77], [1.79, 3.09, 14.76], [6.41, 3.09, 14.76], [5.75, 5.9, 14.94], [2.44, 5.9, 14.94], [5.96, 0.0, 14.94], [2.23, 0.0, 14.94], [6.41, 8.72, 15.12], [1.79, 8.72, 15.12], [0.0, 4.79, 16.12], [4.1, 7.35, 16.13], [0.0, 7.42, 16.17], [4.1, 4.04, 16.26], [6.14, 10.34, 16.36], [2.05, 10.34, 16.36], [6.14, 4.43, 16.46], [2.05, 4.43, 16.46], [4.1, 9.95, 16.56], [0.0, 1.52, 16.65], [4.1, 1.45, 16.69], [0.0, 10.69, 16.71], [6.41, 2.82, 17.7], [1.79, 2.82, 17.7], [2.44, 0.0, 17.88], [5.75, 0.0, 17.88], [2.23, 5.9, 17.88], [5.96, 5.9, 17.88], [1.79, 8.99, 18.06], [6.41, 8.99, 18.06], [0.0, 1.11, 19.06], [4.1, 10.35, 19.07], [0.0, 10.28, 19.11], [4.1, 1.86, 19.2], [2.05, 7.37, 19.3], [6.14, 7.37, 19.3], [2.05, 1.47, 19.4], [6.14, 1.47, 19.4], [4.1, 7.76, 19.5], [0.0, 4.38, 19.59], [4.1, 4.45, 19.63], [0.0, 7.01, 19.65], [1.79, 3.09, 20.64], [6.41, 3.09, 20.64], [5.75, 5.9, 20.82], [2.44, 5.9, 20.82], [5.96, 0.0, 20.82], [2.23, 0.0, 20.82], [6.41, 8.72, 21.0], [1.79, 8.72, 21.0], [0.0, 4.79, 22.0], [4.1, 7.35, 22.01], [0.0, 7.42, 22.05], [4.1, 4.04, 22.14], [6.14, 10.34, 22.24], [2.05, 10.34, 22.24], [6.14, 4.43, 22.34], [2.05, 4.43, 22.34], [4.1, 9.95, 22.44], [8.11, 1.54, 22.59], [4.06, 1.46, 22.62], [-0.0, 10.59, 22.61], [6.43, 2.87, 23.66], [1.77, 2.77, 23.52], [2.45, -0.0, 23.76], [5.72, 0.01, 23.76], [2.25, 5.81, 23.85], [6.12, 5.96, 23.73], [1.95, 9.02, 23.96], [6.31, 9.03, 24.01], [8.13, 1.11, 24.94], [4.11, 10.35, 24.87], [8.18, 10.18, 24.95], [4.04, 1.94, 25.06], [2.08, 7.35, 25.13], [6.17, 7.32, 25.19], [1.95, 1.5, 25.26], [6.07, 1.51, 25.39], [4.14, 7.49, 25.44], [7.84, 4.29, 25.65], [3.53, 4.3, 25.97], [0.07, 7.7, 25.49], [1.76, 3.12, 26.42], [6.43, 2.95, 26.63], [6.59, 6.04, 26.75], [2.07, 6.13, 26.83], [5.86, 11.71, 26.76], [2.26, 0.01, 26.68], [6.03, 8.79, 27.08], [2.26, 8.85, 26.99], [4.0, 7.39, 27.78], [0.09, 7.2, 27.76], [6.15, 10.4, 28.11], [1.96, 10.49, 27.98], [3.94, 9.89, 29.04], [8.18, 10.33, 28.36], [0.48, 9.3, 53.39], [0.46, 3.78, 53.39], [0.47, 6.54, 52.83], [6.62, 3.59, 51.34], [6.48, 6.53, 51.13], [2.65, 6.55, 51.12], [2.52, 3.59, 51.33], [0.47, 6.54, 49.15], [0.48, 3.62, 49.21], [0.46, 9.45, 49.21], [2.52, 6.52, 47.13], [6.61, 6.55, 47.13], [2.52, 3.58, 47.1], [0.47, 6.53, 45.08], [0.5, 9.49, 45.07], [0.44, 3.58, 45.07], [4.57, 6.54, 45.06], [2.52, 3.58, 43.04], [6.61, 6.55, 43.0], [2.52, 6.52, 43.01], [0.46, 3.57, 40.93], [0.47, 9.51, 40.93], [0.47, 0.64, 40.9], [6.61, 9.49, 38.88], [2.49, 6.53, 38.87], [6.65, 6.54, 38.87], [2.51, 9.49, 38.86], [4.57, 6.53, 36.84], [0.47, 9.5, 36.81], [0.47, 3.57, 36.81], [6.64, 6.5, 34.78], [2.5, 6.57, 34.77], [2.52, 9.49, 34.71], [4.57, 6.53, 32.72], [0.52, 3.59, 32.69], [0.62, 9.48, 32.52], [0.47, 6.58, 32.66], [6.58, 3.57, 30.92], [2.53, 6.67, 30.7], [6.56, 6.38, 30.63], [4.57, 3.4, 53.39], [4.56, 9.68, 53.39], [4.57, 0.64, 52.83], [2.52, 9.49, 51.34], [2.39, 0.62, 51.13], [6.75, 0.64, 51.12], [6.61, 9.49, 51.33], [4.57, 0.63, 49.15], [4.57, 9.53, 49.21], [4.56, 3.55, 49.21], [6.61, 0.62, 47.13], [2.51, 0.65, 47.13], [6.62, 9.48, 47.1], [4.56, 0.63, 45.08], [4.6, 3.59, 45.07], [4.54, 9.48, 45.07], [0.47, 0.63, 45.06], [6.62, 9.49, 43.04], [2.52, 0.65, 43.0], [6.61, 0.62, 43.01], [4.56, 9.47, 40.93], [4.57, 3.6, 40.93], [4.57, 6.54, 40.9], [2.52, 3.58, 38.88], [6.59, 0.63, 38.87], [2.55, 0.64, 38.87], [6.61, 3.58, 38.86], [0.47, 0.63, 36.84], [4.56, 3.6, 36.81], [4.57, 9.47, 36.81], [2.5, 0.61, 34.72], [6.61, 0.68, 34.74], [6.62, 3.58, 34.76], [0.46, 0.56, 32.62], [4.92, 9.51, 32.95], [4.46, 3.57, 32.74], [4.56, 0.65, 32.65], [3.17, 9.54, 30.8], [6.56, 0.76, 30.54], [2.49, 0.59, 30.59]], "largest_force_eV_per_A": 0.075}, "notes_on_the_results": {"warnings": ["PbZrO₃'s bare levels, and so the dipole, are those of its partly filled plane, and may be far from a real surface's. So may the line-up, where the crystals hardly bond.", "r²SCAN all but closes Sc₂Te₃'s gap, so its edges are less sure."]}, "run_times": ["structure search with the learned potential PET-MAD and D3 (220 atoms): 1,224 s on 16 vCPUs (AMD EPYC).", "r²SCAN+rVV10 potentials and edges of a bulk crystal in our DFT code, 2 runs (20 to 40 atoms): 16 to 26 s each on 16 vCPUs (Intel Xeon).", "HSE06 band edges of a bulk crystal in our DFT code, 2 runs (20 to 40 atoms): 36 to 50 s each on 60 vCPUs (AMD EPYC).", "r²SCAN+rVV10 relaxation of a slab in our DFT code, 5 runs (80 to 220 atoms): 90 to 1,629 s each on 16 vCPUs (AMD EPYC).", "r²SCAN+rVV10 single point of a slab in our DFT code, 2 runs (220 atoms): 217 to 312 s each on 60 vCPUs (Intel Xeon).", "r²SCAN+rVV10 single point of a slab in our DFT code, 3 runs (80 to 140 atoms): 98 to 136 s each on 16 vCPUs (AMD EPYC)."]}